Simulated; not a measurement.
{"series": "Reactions of Ru(C2H5)Cp(CO)2 in the gas: exchange at Ru–Cp", "what_changes": "the other molecule", "about": "These values are gathered from the members' own records, and the series may have further members that aren't given here. A pair of members is compared in the methods that have both. The methods disagree on it if two put it in opposite orders, each by more than any stated margin, and it's otherwise too close to tell if one is within that margin. Signs are counted likewise. A percentage is null where the mean size is within the margin. Agreement between methods doesn't show that they're right.", "quantities": [{"quantity": "the reaction's enthalpy at 298 K, in kJ/mol", "methods_and_checks": ["Single points in def2-TZVPD in PySCF, on ωB97X-D3(BJ) structures (or in a few cases ωB97X-V's) that the learned potential OrbMol-v2 proposed, with harmonic thermal terms. Each is one reaction of free molecules in the gas, which was listed by rule, and the pair may react faster in another way. Against measurements on small molecules, ωB97M-V missed three of our five marks. Its reaction enthalpies are off by 7 kJ/mol on average (8%) in 27 cases with no transition metal, which passed, and by 20 (24%) in 14 with one, which missed. Its 16 rates of abstraction are off threefold on average, which passed. Its 12 other rates are off twentyfold, and their changes between like cases by 106%, which missed. The worst are its only two of transition metals: Ti(NMe2)4 with NH3 is ten million times too slow, for no known reason, and Fe(CO)4 with H2, which changes spin, 20,000 times too fast. Its 20 activation energies are off by 7 kJ/mol (42%), which missed. In that order CCSD(T), which lacks that Ti case, is off by 6%, 16%, elevenfold, eightfold and 21%. Four more cases have no calculated rate. Nearly all the rates are of silanes and germanes, and none is of Mo, W, Ru, Rh or Ir, nor of an exchange between centres, a silylation, an addition to an oxo or a transfer of O."], "members": [{"member": "Ru(C2H5)Cp(CO)2 + Al(CH3)3 → Ru(C2H5)(CH3)(CO)2 + Al(CH3)2Cp (Cp is cyclopentadienyl, C5H5)", "ωB97M-V": 175.5, "PW6B95-D3(BJ)": 161.4, "PBE0-D3(BJ)": 165.1, "r²SCAN-D4": 160.1}, {"member": "Ru(C2H5)Cp(CO)2 + AlCl3 → Ru(C2H5)Cl(CO)2 + AlCpCl2 (Cp is cyclopentadienyl, C5H5)", "ωB97M-V": 156.2, "PW6B95-D3(BJ)": 137.5, "PBE0-D3(BJ)": 140.5, "r²SCAN-D4": 140.3}, {"member": "Ru(C2H5)Cp(CO)2 + AlH3 → RuH(C2H5)(CO)2 + AlH2Cp (Cp is cyclopentadienyl, C5H5)", "ωB97M-V": 101.5, "PW6B95-D3(BJ)": 91.2, "PBE0-D3(BJ)": 92.0, "r²SCAN-D4": 88.0}, {"member": "Ru(C2H5)Cp(CO)2 + CH3CH2OH → Ru(CH3CH2O)(C2H5)(CO)2 + CpH (Cp is cyclopentadienyl, C5H5)", "ωB97M-V": 178.2, "PW6B95-D3(BJ)": 165.8, "PBE0-D3(BJ)": 160.6, "r²SCAN-D4": 139.0}, {"member": "Ru(C2H5)Cp(CO)2 + CH3OH → Ru(C2H5)(CH3O)(CO)2 + CpH (Cp is cyclopentadienyl, C5H5)", "note": "Its own record has doubts.", "ωB97M-V": 180.4, "PW6B95-D3(BJ)": 166.9, "PBE0-D3(BJ)": 161.0, "r²SCAN-D4": 137.5}, {"member": "Ru(C2H5)Cp(CO)2 + CH3SH → Ru(C2H5)(CH3S)(CO)2 + CpH (Cp is cyclopentadienyl, C5H5)", "note": "Its own record has doubts.", "ωB97M-V": 140.1, "PW6B95-D3(BJ)": 127.8, "PBE0-D3(BJ)": 121.9, "r²SCAN-D4": 115.2}, {"member": "Ru(C2H5)Cp(CO)2 + HBr → Ru(C2H5)Br(CO)2 + CpH (Cp is cyclopentadienyl, C5H5)", "ωB97M-V": 88.9, "PW6B95-D3(BJ)": 79.8, "PBE0-D3(BJ)": 78.2, "r²SCAN-D4": 75.3}, {"member": "Ru(C2H5)Cp(CO)2 + HCOOH → Ru(C2H5)(HCOO)(CO)2 + CpH (Cp is cyclopentadienyl, C5H5)", "ωB97M-V": 93.8, "PW6B95-D3(BJ)": 88.3, "PBE0-D3(BJ)": 89.7, "r²SCAN-D4": 71.0}, {"member": "Ru(C2H5)Cp(CO)2 + HCl → Ru(C2H5)Cl(CO)2 + CpH (Cp is cyclopentadienyl, C5H5)", "note": "Its own record has doubts.", "ωB97M-V": 105.2, "PW6B95-D3(BJ)": 96.8, "PBE0-D3(BJ)": 95.7, "r²SCAN-D4": 89.2}, {"member": "Ru(C2H5)Cp(CO)2 + HI → Ru(C2H5)I(CO)2 + CpH (Cp is cyclopentadienyl, C5H5)", "ωB97M-V": 82.8, "PW6B95-D3(BJ)": 71.4, "PBE0-D3(BJ)": 68.9, "r²SCAN-D4": 69.7}, {"member": "Ru(C2H5)Cp(CO)2 + N2H4 → Ru(NH2NH)(C2H5)(CO)2 + CpH (Cp is cyclopentadienyl, C5H5)", "note": "Its own record has doubts.", "ωB97M-V": 145.2, "PW6B95-D3(BJ)": 136.6, "PBE0-D3(BJ)": 132.0, "r²SCAN-D4": 115.6}, {"member": "Ru(C2H5)Cp(CO)2 + PH3 → Ru(C2H5)(PH2)(CO)2 + CpH (Cp is cyclopentadienyl, C5H5)", "ωB97M-V": 172.0, "PW6B95-D3(BJ)": 162.0, "PBE0-D3(BJ)": 154.4, "r²SCAN-D4": 155.2}, {"member": "Ru(C2H5)Cp(CO)2 + SiH4 → Ru(C2H5)(SiH3)(CO)2 + CpH (Cp is cyclopentadienyl, C5H5)", "ωB97M-V": 140.5, "PW6B95-D3(BJ)": 135.5, "PBE0-D3(BJ)": 127.2, "r²SCAN-D4": 129.4}], "agreement": {"margin": 4.0, "all methods": {"on_each_member's_sign": {"agree": 13, "disagree": 0}, "on_each_pair's_order": {"agree": 61, "disagree": 6, "too_close_to_tell": 11}}, "PW6B95-D3(BJ) against ωB97M-V": {"on_each_member's_sign": {"agree": 13, "disagree": 0}, "on_each_pair's_order": {"agree": 68, "disagree": 0, "too_close_to_tell": 10}, "mean_difference": -10.7, "mean_absolute_difference_as_percent_of_the_mean_size": 7.9, "mean_absolute_difference_in_changes_between_members_as_percent_of_their_mean_size": 9.8}, "PBE0-D3(BJ) against ωB97M-V": {"on_each_member's_sign": {"agree": 13, "disagree": 0}, "on_each_pair's_order": {"agree": 71, "disagree": 1, "too_close_to_tell": 6}, "mean_difference": -13.3, "mean_absolute_difference_as_percent_of_the_mean_size": 9.8, "mean_absolute_difference_in_changes_between_members_as_percent_of_their_mean_size": 11.9}, "r²SCAN-D4 against ωB97M-V": {"on_each_member's_sign": {"agree": 13, "disagree": 0}, "on_each_pair's_order": {"agree": 64, "disagree": 5, "too_close_to_tell": 9}, "mean_difference": -21.1, "mean_absolute_difference_as_percent_of_the_mean_size": 15.6, "mean_absolute_difference_in_changes_between_members_as_percent_of_their_mean_size": 25.9}}}, {"quantity": "the enthalpy of the fastest path's highest saddle over the free reactants at 298 K, in kJ/mol", "methods_and_checks": ["Single points in def2-TZVPD in PySCF, on ωB97X-D3(BJ) structures (or in a few cases ωB97X-V's) that the learned potential OrbMol-v2 proposed, with harmonic thermal terms. Each is one reaction of free molecules in the gas, which was listed by rule, and the pair may react faster in another way. Against measurements on small molecules, ωB97M-V missed three of our five marks. Its reaction enthalpies are off by 7 kJ/mol on average (8%) in 27 cases with no transition metal, which passed, and by 20 (24%) in 14 with one, which missed. Its 16 rates of abstraction are off threefold on average, which passed. Its 12 other rates are off twentyfold, and their changes between like cases by 106%, which missed. The worst are its only two of transition metals: Ti(NMe2)4 with NH3 is ten million times too slow, for no known reason, and Fe(CO)4 with H2, which changes spin, 20,000 times too fast. Its 20 activation energies are off by 7 kJ/mol (42%), which missed. In that order CCSD(T), which lacks that Ti case, is off by 6%, 16%, elevenfold, eightfold and 21%. Four more cases have no calculated rate. Nearly all the rates are of silanes and germanes, and none is of Mo, W, Ru, Rh or Ir, nor of an exchange between centres, a silylation, an addition to an oxo or a transfer of O."], "members": [{"member": "Ru(C2H5)Cp(CO)2 + AlCl3 → Ru(C2H5)Cl(CO)2 + AlCpCl2 (Cp is cyclopentadienyl, C5H5)", "ωB97M-V": 38.9, "PW6B95-D3(BJ)": 34.8, "PBE0-D3(BJ)": 35.8, "r²SCAN-D4": 32.8}, {"member": "Ru(C2H5)Cp(CO)2 + AlH3 → RuH(C2H5)(CO)2 + AlH2Cp (Cp is cyclopentadienyl, C5H5)", "ωB97M-V": 45.9, "PW6B95-D3(BJ)": 35.7, "PBE0-D3(BJ)": 38.5, "r²SCAN-D4": 35.3}, {"member": "Ru(C2H5)Cp(CO)2 + CH3CH2OH → Ru(CH3CH2O)(C2H5)(CO)2 + CpH (Cp is cyclopentadienyl, C5H5)", "ωB97M-V": 131.8, "PW6B95-D3(BJ)": 123.6, "PBE0-D3(BJ)": 109.7, "r²SCAN-D4": 87.8}, {"member": "Ru(C2H5)Cp(CO)2 + CH3OH → Ru(C2H5)(CH3O)(CO)2 + CpH (Cp is cyclopentadienyl, C5H5)", "note": "Its own record has doubts.", "ωB97M-V": 135.3, "PW6B95-D3(BJ)": 137.6, "PBE0-D3(BJ)": 122.5, "r²SCAN-D4": 99.1}, {"member": "Ru(C2H5)Cp(CO)2 + CH3SH → Ru(C2H5)(CH3S)(CO)2 + CpH (Cp is cyclopentadienyl, C5H5)", "note": "Its own record has doubts.", "ωB97M-V": 121.0, "PW6B95-D3(BJ)": 112.9, "PBE0-D3(BJ)": 90.2, "r²SCAN-D4": 80.9}, {"member": "Ru(C2H5)Cp(CO)2 + HBr → Ru(C2H5)Br(CO)2 + CpH (Cp is cyclopentadienyl, C5H5)", "ωB97M-V": 119.8, "PW6B95-D3(BJ)": 112.7, "PBE0-D3(BJ)": 106.7, "r²SCAN-D4": 97.4}, {"member": "Ru(C2H5)Cp(CO)2 + HCOOH → Ru(C2H5)(HCOO)(CO)2 + CpH (Cp is cyclopentadienyl, C5H5)", "ωB97M-V": 139.6, "PW6B95-D3(BJ)": 131.6, "PBE0-D3(BJ)": 117.1, "r²SCAN-D4": 94.9}, {"member": "Ru(C2H5)Cp(CO)2 + HCl → Ru(C2H5)Cl(CO)2 + CpH (Cp is cyclopentadienyl, C5H5)", "note": "Its own record has doubts.", "ωB97M-V": 132.6, "PW6B95-D3(BJ)": 119.5, "PBE0-D3(BJ)": 109.5, "r²SCAN-D4": 101.4}, {"member": "Ru(C2H5)Cp(CO)2 + HI → Ru(C2H5)I(CO)2 + CpH (Cp is cyclopentadienyl, C5H5)", "ωB97M-V": 112.5, "PW6B95-D3(BJ)": 106.3, "PBE0-D3(BJ)": 99.0, "r²SCAN-D4": 95.6}, {"member": "Ru(C2H5)Cp(CO)2 + N2H4 → Ru(NH2NH)(C2H5)(CO)2 + CpH (Cp is cyclopentadienyl, C5H5)", "note": "Its own record has doubts.", "ωB97M-V": 109.1, "PW6B95-D3(BJ)": 106.4, "PBE0-D3(BJ)": 86.5, "r²SCAN-D4": 64.2}, {"member": "Ru(C2H5)Cp(CO)2 + PH3 → Ru(C2H5)(PH2)(CO)2 + CpH (Cp is cyclopentadienyl, C5H5)", "ωB97M-V": 158.0, "PW6B95-D3(BJ)": 138.0, "PBE0-D3(BJ)": 113.2, "r²SCAN-D4": 109.4}, {"member": "Ru(C2H5)Cp(CO)2 + SiH4 → Ru(C2H5)(SiH3)(CO)2 + CpH (Cp is cyclopentadienyl, C5H5)", "ωB97M-V": 182.4, "PW6B95-D3(BJ)": 178.6, "PBE0-D3(BJ)": 163.5, "r²SCAN-D4": 165.7}], "agreement": {"margin": 4.0, "all methods": {"on_each_member's_sign": {"agree": 12, "disagree": 0}, "on_each_pair's_order": {"agree": 44, "disagree": 7, "too_close_to_tell": 15}}, "PW6B95-D3(BJ) against ωB97M-V": {"on_each_member's_sign": {"agree": 12, "disagree": 0}, "on_each_pair's_order": {"agree": 58, "disagree": 1, "too_close_to_tell": 7}, "mean_difference": -7.43, "mean_absolute_difference_as_percent_of_the_mean_size": 6.6, "mean_absolute_difference_in_changes_between_members_as_percent_of_their_mean_size": 13.9}, "PBE0-D3(BJ) against ωB97M-V": {"on_each_member's_sign": {"agree": 12, "disagree": 0}, "on_each_pair's_order": {"agree": 51, "disagree": 3, "too_close_to_tell": 12}, "mean_difference": -19.6, "mean_absolute_difference_as_percent_of_the_mean_size": 16.4, "mean_absolute_difference_in_changes_between_members_as_percent_of_their_mean_size": 27.6}, "r²SCAN-D4 against ωB97M-V": {"on_each_member's_sign": {"agree": 12, "disagree": 0}, "on_each_pair's_order": {"agree": 49, "disagree": 5, "too_close_to_tell": 12}, "mean_difference": -30.2, "mean_absolute_difference_as_percent_of_the_mean_size": 25.4, "mean_absolute_difference_in_changes_between_members_as_percent_of_their_mean_size": 39.3}}}]}